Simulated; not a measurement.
{"series": "Local modes of Al_Y–N_O in bixbyite Y₂O₃, by charge", "what_changes": "the charge", "about": "These values are gathered from the members' own records, and the series may have further members that aren't given here. A pair of members is compared in the methods that have both. The methods disagree on it if two put it in opposite orders, each by more than any stated margin, and it's otherwise too close to tell if one is within that margin. Signs are counted likewise. A percentage is null where the mean size is within the margin. Agreement between methods doesn't show that they're right.", "quantities": [{"quantity": "the harmonic wavenumber of the highest local vibrational mode of the defect's light atoms and their neighbours, in cm⁻¹", "methods_and_checks": ["Plane-wave PAW DFT in VASP, by finite displacements, in cells of 64 to 224 sites. Each method relaxes the defect itself, on one fixed lattice. A mode counts as local only outside the host's phonon bands, so a defect with none may still vibrate faster than one whose mode lies in a gap between them. Another method's value is for the mode that is highest in r²SCAN, though it may not be that method's own highest. It's r²SCAN's value times their ratio, which may be from a smaller cell or fewer k-points. A small v is a vacancy. For modes of heavier atoms, r²SCAN passed a check against 45 measured lines in semiconductors, with none in an oxide. It found no mode for one. Its harmonic values of the rest were 2.0% off on average and 9% at worst, and its changes between defects in one host were 8% off, with the right sign in 269 of the 270 that were over 3%. HSE06 was about 2% off, and PBEsol and RPBE 3 to 4% too low."], "members": [{"member": "-1", "note": "In r²SCAN it lies 5% above the host's phonon bands, but so near them that the longest longitudinal optical waves, which the cell lacks, may reach it. The light atom with the largest share is N (21%), which is nearest to Al at 1.92 Å and Y at 2.32 Å.", "r²SCAN": 651.0, "HSE06": 650.0, "PBEsol": 625.0, "RPBE": 641.0}, {"member": "0", "note": "In r²SCAN it lies 4% above the host's phonon bands, but so near them that the longest longitudinal optical waves, which the cell lacks, may reach it. The light atom with the largest share is Al (12%), which is nearest to O at 1.84 Å and O at 1.85 Å.", "r²SCAN": 645.0, "HSE06": 643.0, "PBEsol": 616.0, "RPBE": 632.0}, {"member": "+2", "note": "In r²SCAN it lies 54% above the host's phonon bands. The light atom with the largest share is N (52%), which is nearest to O at 1.41 Å and Al at 1.91 Å.", "r²SCAN": 950.0, "HSE06": 1035.0, "PBEsol": 975.0, "RPBE": 925.0}, {"member": "+3", "note": "In r²SCAN it lies 45% above the host's phonon bands. The light atom with the largest share is N (64%), which is nearest to O at 1.48 Å and O at 1.51 Å.", "r²SCAN": 900.0, "HSE06": 954.0, "PBEsol": 895.0, "RPBE": 868.0}, {"member": "+4", "note": "In r²SCAN it lies 92% above the host's phonon bands. The light atom with the largest share is N (62%), which is nearest to O at 1.33 Å and O at 1.38 Å.", "r²SCAN": 1189.0, "HSE06": 1267.0, "PBEsol": 1169.0, "RPBE": 1138.0}], "agreement": {"margin": 10.0, "all methods": {"on_each_member's_sign": {"agree": 5, "disagree": 0}, "on_each_pair's_order": {"agree": 9, "disagree": 0, "too_close_to_tell": 1}}, "HSE06 against r²SCAN": {"on_each_member's_sign": {"agree": 5, "disagree": 0}, "on_each_pair's_order": {"agree": 9, "disagree": 0, "too_close_to_tell": 1}, "mean_difference": 42.8, "mean_absolute_difference_as_percent_of_the_mean_size": 5.1, "mean_absolute_difference_in_changes_between_members_as_percent_of_their_mean_size": 18.2}, "PBEsol against r²SCAN": {"on_each_member's_sign": {"agree": 5, "disagree": 0}, "on_each_pair's_order": {"agree": 9, "disagree": 0, "too_close_to_tell": 1}, "mean_difference": -11.0, "mean_absolute_difference_as_percent_of_the_mean_size": 2.4, "mean_absolute_difference_in_changes_between_members_as_percent_of_their_mean_size": 9.3}, "RPBE against r²SCAN": {"on_each_member's_sign": {"agree": 5, "disagree": 0}, "on_each_pair's_order": {"agree": 9, "disagree": 0, "too_close_to_tell": 1}, "mean_difference": -26.2, "mean_absolute_difference_as_percent_of_the_mean_size": 3.0, "mean_absolute_difference_in_changes_between_members_as_percent_of_their_mean_size": 7.3}}}]}